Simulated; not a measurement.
{"material": "Fm-3m ZrN(100) on Pmn2₁ Cu₂HgSiSe₄(010)", "family": "metals on semiconductors and insulators", "design": {"substrate": "Cu2HgSiSe4", "film": "ZrN", "fit": 1}, "method": "One abrupt interface between two stoichiometric slabs in vacuum, at 0 K, with the film strained to the substrate. Indices are on the axes of each space group's standard setting. Each crystal was relaxed beforehand in r²SCAN+rVV10 in VASP. The learned potential PET-MAD ranked its faces and endings, and with D3 chose the arrangement, and but for magnetic metals and some other magnets set the film's thinning and inner displacements and each slab's far face, which DFT holds as they are. r²SCAN+rVV10 in our DFT code (PAW, 480 eV, dipole correction) relaxed up to 6 Å on each side of the interface, and the same atoms of each slab alone, for up to three pairs of endings. The values are those of the pair with the highest work of separation less the cost of its two cuts, which is the potential's less what the bare slabs gain in DFT. Band edges are those of the unstrained bulk crystals in HSE06, plus any spin–orbit shift from r²SCAN in VASP, lined up by the atoms' potentials in each slab's middle, and followed to the interface along any field there.", "check_against_measurements": {"summary": "The barriers were compared with published measurements on 249 pairs, whatever face was measured and with a pair's two barriers related by its measured gap, and were 0.45 eV off for electrons and 0.53 for holes (root mean square), with the largest misses on wide gaps. Their differences between two substrates under one metal beat predicting none, though for electrons only narrowly without the gaps of over 5 eV, but those between two metals on one substrate didn't: they were 0.44 eV off against 0.38, though 70% of those measured at 0.2 eV or more had the right sign. The works were compared with those of 62 pairs, mostly from liquid drops on ceramics or glass and then raised by 28% (the median by which the solid metals' calculated surface energies exceed their liquids' measured surface tensions), and were 0.76 J/m² too high on average, most of all on nitrides, SiC and diamond, and their differences were worse than predicting none (1.04 against 0.54 J/m²). The dipole is unchecked. Where two metals' barriers were calculated to differ by 0.65 eV or more, the measured difference was typically a third of that, so a ranking of metals is the calculation's, and may not hold in real contacts. The 25 electron barriers that were calculated at 0.6 eV or less, with 1.5 eV or more for holes, were 0.5 eV too low on average. About a fifth of the library was added after this comparison: most of its magnets, ordered alloys and semimetals, every crystal of over 24 atoms, and those with Pr, Nd or a noble gas. Eleven electron barriers with those metals, seven of them Cr's, were then 0.77 eV off, or 0.43 without Cr on BN, which was 2.2 eV too low. Three more were stopped unfinished.", "properties": {"electron barrier": {"bar": "missed, with an error in a change of substrate of 0.63 eV, against a bar of 0.40 and 1.31 for predicting no change", "least_change_taken_as_resolved": "0.65 eV"}, "hole barrier": {"bar": "missed, with an error in a change of substrate of 0.80 eV, against a bar of 0.40 and 1.71 for predicting no change", "least_change_taken_as_resolved": "0.8 eV"}}, "failed": {"a barrier's change between two metals on one substrate": "an error of 0.44 eV, against a bar of 0.40 and 0.38 for predicting no change", "work of separation": "an error in a change of 1.04 J/m², against a bar of 0.45 and 0.54 for predicting no change"}}, "known_limit": "Against measurements of liquid metals on crystals with a gap, this method's works of separation did worse than predicting no change. They are those of ideal, clean faces, and can be many times the measured ones, above all on diamond, SiC and nitrides.", "warnings": ["Spin–orbit coupling may close or invert Cu₂HgSiSe₄'s gap, which these edges don't allow for, so they may be out by a few tenths of an eV.", "Nothing tests how far the two crystals would react in time, or whether this interface could be grown. Other faces, endings or oxygen contents can give very different values."], "caution": "Some of these results are doubtful; see the notes after them.", "substrate": {"formula": "Cu2HgSiSe4", "space_group": "Pmn2_1", "lattice_lengths_A": [8.003, 6.772, 6.574], "face": "(010)", "cells_in_the_ending": 1, "outer_planes_before_relaxing": "Cu₂Se₂, SiSe at 1.0 Å, HgSe at 1.3 Å", "on_the_relaxed_bare_face": "each element's outermost atom lies at a depth of 0.0 Å for Se, 0.9 Å for Cu, 1.1 Å for Si and 1.3 Å for Hg", "hse06_gap_eV": 1.04, "r2scan_rvv10_gap_without_spin_orbit_coupling_eV": 0.31, "spin_orbit_coupling_included": true, "bare_ionisation_energy_eV": 5.54, "bare_electron_affinity_eV": 4.5}, "film": {"formula": "ZrN", "space_group": "Fm-3m", "lattice_lengths_A": [4.58, 4.58, 4.58], "face": "(100)", "cells_in_the_ending": 1, "outer_planes_before_relaxing": "ZrN, ZrN at 2.3 Å", "on_the_relaxed_bare_face": "each element's outermost atom lies at a depth of 0.0 Å for N and 0.2 Å for Zr", "note": "The lattice lengths are the unstrained crystal's, and the bare levels the strained film's.", "bare_work_function_eV": 2.19}, "fit": "10 cells of ZrN(100) on 2 of Cu₂HgSiSe₄(010), with [011] along [001], in 105.2 Å² and 248 atoms; the film is strained by +1.5% and −1.2% in the plane and +0.2% along its normal", "values": {"electron_barrier_eV": 0.37, "hole_barrier_eV": 0.67, "work_of_separation_J_per_m2": 1.17, "shortest_distance_across_A": 2.8, "interface_dipole_eV": -2.68}, "standard_errors": {}, "definitions": {"electron_barrier_eV": "The substrate's conduction edge less the Fermi level.", "hole_barrier_eV": "The Fermi level less the substrate's valence edge.", "work_of_separation_J_per_m2": "The energy to part the interface into two relaxed slabs, with the film still strained.", "shortest_distance_across_A": "The shortest distance between an atom of the substrate and one of the film.", "interface_dipole_eV": "How far joining raises the film's levels against the substrate's, from where a common vacuum level puts them."}, "search": ["the learned potential PET-MAD, with D3's dispersion, relaxed 32 placings, and has a work of separation of 1.14 J/m² for this one", "Cu₂HgSiSe₄ ends, before relaxing and in one cell of its face, in Cu₂Se₂, SiSe at 1.0 Å, HgSe at 1.3 Å", "ZrN ends, before relaxing and in one cell of its face, in ZrN, ZrN at 2.3 Å"], "other_endings": [], "bonding": "shortest distance across 2.80 Å (Zr–Se, the film's atom first); contacts within 1.17 times their covalent radii and 0.7 Å of both atoms' shortest: Zr–Se 5.7 per nm² at 2.80–2.87 Å, Zr–Hg 1.9 per nm² at 3.05–3.09 Å", "structure": {"cell_A": [[6.574, 0.0, 0.0], [0.0, 16.005, 0.0], [0.0, 0.0, 53.76]], "symbols": "Se Se Cu Cu Se Si Hg Se Se Hg Si Se Cu Cu Se Se Se Se Cu Cu Se Si Hg Se Se Hg Si Se Cu Cu Se Se Se Se Cu Cu Se Si Hg Se Se Hg Si Se Cu Cu Se Se Se Se Cu Cu Se Si Hg Se Se Hg Si Se Cu Cu Se Se Se Se Cu Cu Se Si Hg Se Se Hg Si Se Cu Cu Se Se Se Se Cu Cu Se Si Hg Se Se Hg Si Se Cu Cu Se Se Se Se Cu Cu Se Si Hg Se Se Hg Si Se Cu Cu Se Se Se Se Cu Cu Se Si Hg Se Se Hg Si Se Cu Cu Se Se Zr N Zr N Zr N Zr N Zr N Zr N Zr N Zr N Zr N Zr N Zr N Zr N Zr N Zr N Zr N Zr N Zr N Zr N Zr N Zr N Zr N Zr N Zr N Zr N Zr N Zr N Zr N Zr N Zr N Zr N Zr N Zr N Zr N Zr N Zr N Zr N Zr N Zr N Zr N Zr N Zr N Zr N Zr N Zr N Zr N Zr N Zr N Zr N Zr N Zr N Zr N Zr N Zr N Zr N Zr N Zr N Zr N Zr N Zr N Zr N", "substrate_atoms": 128, "positions_from_the_learned_potential_A": [[0.91, 2.2, 7.27], [0.91, 5.8, 7.27], [3.06, 2.07, 8.14], [3.06, 5.92, 8.14], [4.38, 4.0, 8.0], [0.09, 4.0, 8.41], [0.13, 0.01, 8.56], [3.99, 16.0, 8.7], [0.62, 4.0, 10.66], [3.29, 4.0, 10.53], [3.33, 16.0, 10.89], [1.05, 16.01, 11.09], [0.01, 2.01, 11.83], [0.01, 5.99, 11.83], [4.2, 1.81, 11.96], [4.2, 6.19, 11.96], [0.91, 2.19, 14.08], [0.91, 5.82, 14.08], [3.29, 1.99, 14.21], [3.29, 6.01, 14.21], [4.33, 4.0, 14.98], [0.05, 4.0, 15.2], [6.56, 0.0, 15.38], [3.91, 0.0, 15.39], [0.62, 4.0, 17.42], [3.28, 4.0, 17.43], [3.34, 0.0, 17.62], [1.05, 0.0, 17.83], [0.01, 2.01, 18.6], [0.01, 5.99, 18.6], [4.2, 1.81, 18.74], [4.2, 6.19, 18.74], [0.91, 2.19, 20.85], [0.91, 5.82, 20.85], [3.29, 1.99, 20.98], [3.29, 6.01, 20.98], [4.33, 4.0, 21.75], [0.05, 4.0, 21.97], [6.56, 0.0, 22.15], [3.91, 0.0, 22.16], [0.62, 4.0, 24.2], [3.28, 4.0, 24.21], [3.34, 0.0, 24.39], [1.05, 0.0, 24.61], [0.01, 2.01, 25.38], [0.01, 5.99, 25.38], [4.2, 1.81, 25.51], [4.2, 6.19, 25.51], [0.91, 2.19, 27.62], [0.91, 5.82, 27.62], [3.29, 1.94, 27.77], [3.29, 6.06, 27.78], [4.42, 4.0, 28.31], [0.11, 4.0, 28.66], [0.06, 15.99, 29.17], [3.75, 15.97, 29.02], [0.8, 4.01, 30.88], [3.37, 4.03, 30.66], [3.65, 0.11, 31.27], [1.54, 16.0, 32.19], [0.21, 1.68, 31.27], [0.21, 6.33, 31.28], [4.59, 2.06, 32.07], [4.59, 5.98, 32.08], [0.91, 10.21, 7.27], [0.91, 13.81, 7.27], [3.06, 10.08, 8.14], [3.06, 13.92, 8.14], [4.38, 12.0, 8.0], [0.09, 12.01, 8.41], [0.13, 8.01, 8.56], [3.99, 8.0, 8.7], [0.62, 12.01, 10.66], [3.29, 12.0, 10.53], [3.33, 8.0, 10.89], [1.05, 8.0, 11.09], [0.01, 10.01, 11.83], [0.01, 14.0, 11.83], [4.2, 9.82, 11.96], [4.2, 14.19, 11.96], [0.91, 10.19, 14.08], [0.91, 13.82, 14.08], [3.29, 10.0, 14.21], [3.29, 14.01, 14.21], [4.33, 12.0, 14.98], [0.05, 12.0, 15.2], [6.56, 8.0, 15.38], [3.91, 8.0, 15.39], [0.62, 12.0, 17.42], [3.28, 12.0, 17.43], [3.34, 8.0, 17.62], [1.05, 8.0, 17.83], [0.01, 10.01, 18.6], [0.01, 14.0, 18.6], [4.2, 9.82, 18.74], [4.2, 14.19, 18.74], [0.91, 10.19, 20.85], [0.91, 13.82, 20.85], [3.29, 10.0, 20.98], [3.29, 14.01, 20.98], [4.33, 12.0, 21.75], [0.05, 12.0, 21.97], [6.56, 8.0, 22.15], [3.91, 8.0, 22.16], [0.62, 12.0, 24.2], [3.28, 12.0, 24.21], [3.34, 8.0, 24.39], [1.05, 8.0, 24.61], [0.01, 10.01, 25.38], [0.01, 14.0, 25.38], [4.2, 9.82, 25.51], [4.2, 14.19, 25.51], [0.91, 10.19, 27.62], [0.91, 13.82, 27.62], [3.31, 10.16, 27.78], [3.31, 13.84, 27.78], [4.31, 12.0, 28.89], [6.55, 12.0, 28.63], [0.07, 8.0, 29.17], [3.74, 8.04, 29.02], [0.9, 11.99, 30.72], [3.03, 12.04, 32.41], [3.64, 7.93, 31.27], [1.54, 8.02, 32.21], [0.3, 9.75, 31.18], [0.32, 14.23, 31.19], [4.77, 9.6, 32.25], [4.8, 14.46, 32.26], [6.38, 0.84, 46.29], [4.74, 15.24, 46.49], [4.73, 2.44, 44.11], [6.38, 0.84, 44.14], [6.38, 0.84, 41.84], [1.44, 2.44, 41.84], [4.73, 2.44, 39.54], [6.38, 0.84, 39.54], [6.36, 0.84, 37.26], [4.73, 2.44, 37.2], [4.72, 2.42, 34.94], [6.37, 0.83, 34.98], [6.38, 13.64, 46.29], [4.74, 12.04, 46.49], [4.73, 15.24, 44.11], [6.38, 13.64, 44.14], [6.38, 13.64, 41.84], [1.44, 15.24, 41.84], [4.73, 15.24, 39.54], [6.38, 13.64, 39.54], [6.38, 13.65, 37.26], [4.73, 15.24, 37.21], [4.74, 15.22, 34.96], [6.4, 13.62, 34.97], [6.38, 10.44, 46.29], [4.74, 8.84, 46.49], [4.73, 12.04, 44.11], [6.38, 10.44, 44.14], [6.38, 10.44, 41.84], [1.44, 12.04, 41.84], [4.73, 12.04, 39.54], [6.38, 10.44, 39.54], [6.37, 10.44, 37.26], [4.73, 12.04, 37.18], [4.71, 12.04, 34.98], [6.4, 10.46, 34.97], [6.38, 7.24, 46.29], [4.74, 5.64, 46.49], [4.73, 8.84, 44.11], [6.38, 7.24, 44.14], [6.38, 7.24, 41.84], [1.44, 8.84, 41.84], [4.73, 8.84, 39.54], [6.38, 7.24, 39.54], [6.36, 7.24, 37.26], [4.73, 8.84, 37.21], [4.74, 8.86, 34.96], [6.37, 7.25, 34.98], [6.38, 4.04, 46.29], [4.74, 2.44, 46.49], [4.73, 5.64, 44.11], [6.38, 4.04, 44.14], [6.38, 4.04, 41.84], [1.44, 5.64, 41.84], [4.73, 5.64, 39.54], [6.38, 4.04, 39.54], [6.36, 4.04, 37.24], [4.73, 5.64, 37.2], [4.72, 5.65, 34.94], [6.37, 4.04, 34.89], [3.09, 0.84, 46.29], [1.45, 15.24, 46.49], [1.44, 2.44, 44.11], [3.09, 0.84, 44.14], [3.09, 0.84, 41.84], [4.73, 2.44, 41.84], [1.44, 2.44, 39.54], [3.09, 0.84, 39.54], [3.1, 0.84, 37.26], [1.44, 2.44, 37.2], [1.44, 2.44, 35.03], [3.1, 0.83, 35.01], [3.09, 13.64, 46.29], [1.45, 12.04, 46.49], [1.44, 15.24, 44.11], [3.09, 13.64, 44.14], [3.09, 13.64, 41.84], [4.73, 15.24, 41.84], [1.44, 15.24, 39.54], [3.09, 13.64, 39.54], [3.09, 13.65, 37.27], [1.45, 15.25, 37.21], [1.45, 15.26, 34.98], [3.08, 13.68, 35.07], [3.09, 10.44, 46.29], [1.45, 8.84, 46.49], [1.44, 12.04, 44.11], [3.09, 10.44, 44.14], [3.09, 10.44, 41.84], [4.73, 12.04, 41.84], [1.44, 12.04, 39.54], [3.09, 10.44, 39.54], [3.09, 10.43, 37.27], [1.45, 12.04, 37.19], [1.46, 12.04, 34.99], [3.08, 10.39, 35.07], [3.09, 7.24, 46.29], [1.45, 5.64, 46.49], [1.44, 8.84, 44.11], [3.09, 7.24, 44.14], [3.09, 7.24, 41.84], [4.73, 8.84, 41.84], [1.44, 8.84, 39.54], [3.09, 7.24, 39.54], [3.1, 7.24, 37.26], [1.45, 8.83, 37.21], [1.45, 8.82, 34.98], [3.11, 7.25, 35.01], [3.09, 4.04, 46.29], [1.45, 2.44, 46.49], [1.44, 5.64, 44.11], [3.09, 4.04, 44.14], [3.09, 4.04, 41.84], [4.73, 5.64, 41.84], [1.44, 5.64, 39.54], [3.09, 4.04, 39.54], [3.09, 4.04, 37.24], [1.44, 5.64, 37.2], [1.43, 5.64, 35.02], [3.07, 4.04, 34.9]], "relaxed_positions_A": [[0.91, 2.2, 7.27], [0.91, 5.8, 7.27], [3.06, 2.07, 8.14], [3.06, 5.92, 8.14], [4.38, 4.0, 8.0], [0.09, 4.0, 8.41], [0.13, 0.01, 8.56], [3.99, 16.0, 8.7], [0.62, 4.0, 10.66], [3.29, 4.0, 10.53], [3.33, 16.0, 10.89], [1.05, 16.01, 11.09], [0.01, 2.01, 11.83], [0.01, 5.99, 11.83], [4.2, 1.81, 11.96], [4.2, 6.19, 11.96], [0.91, 2.19, 14.08], [0.91, 5.82, 14.08], [3.29, 1.99, 14.21], [3.29, 6.01, 14.21], [4.33, 4.0, 14.98], [0.05, 4.0, 15.2], [6.56, 0.0, 15.38], [3.91, 0.0, 15.39], [0.62, 4.0, 17.42], [3.28, 4.0, 17.43], [3.34, 0.0, 17.62], [1.05, 0.0, 17.83], [0.01, 2.01, 18.6], [0.01, 5.99, 18.6], [4.2, 1.81, 18.74], [4.2, 6.19, 18.74], [0.91, 2.19, 20.85], [0.91, 5.82, 20.85], [3.29, 1.99, 20.98], [3.29, 6.01, 20.98], [4.33, 4.0, 21.75], [0.05, 4.0, 21.97], [6.56, 0.0, 22.15], [3.91, 0.0, 22.16], [0.62, 4.0, 24.2], [3.28, 4.0, 24.21], [3.34, 0.0, 24.39], [1.05, 0.0, 24.61], [0.01, 2.01, 25.38], [0.01, 5.99, 25.38], [4.2, 1.81, 25.51], [4.2, 6.19, 25.51], [0.91, 2.19, 27.62], [0.91, 5.82, 27.62], [3.3, 1.93, 27.77], [3.3, 6.07, 27.77], [4.41, 4.0, 28.3], [0.11, 4.0, 28.64], [0.09, 15.98, 29.22], [3.7, 15.98, 29.05], [0.81, 4.01, 30.88], [3.37, 4.02, 30.64], [3.65, 0.12, 31.31], [1.55, 16.04, 32.25], [0.21, 1.72, 31.34], [0.21, 6.3, 31.34], [4.57, 2.08, 32.12], [4.57, 5.95, 32.12], [0.91, 10.21, 7.27], [0.91, 13.81, 7.27], [3.06, 10.08, 8.14], [3.06, 13.92, 8.14], [4.38, 12.0, 8.0], [0.09, 12.01, 8.41], [0.13, 8.01, 8.56], [3.99, 8.0, 8.7], [0.62, 12.01, 10.66], [3.29, 12.0, 10.53], [3.33, 8.0, 10.89], [1.05, 8.0, 11.09], [0.01, 10.01, 11.83], [0.01, 14.0, 11.83], [4.2, 9.82, 11.96], [4.2, 14.19, 11.96], [0.91, 10.19, 14.08], [0.91, 13.82, 14.08], [3.29, 10.0, 14.21], [3.29, 14.01, 14.21], [4.33, 12.0, 14.98], [0.05, 12.0, 15.2], [6.56, 8.0, 15.38], [3.91, 8.0, 15.39], [0.62, 12.0, 17.42], [3.28, 12.0, 17.43], [3.34, 8.0, 17.62], [1.05, 8.0, 17.83], [0.01, 10.01, 18.6], [0.01, 14.0, 18.6], [4.2, 9.82, 18.74], [4.2, 14.19, 18.74], [0.91, 10.19, 20.85], [0.91, 13.82, 20.85], [3.29, 10.0, 20.98], [3.29, 14.01, 20.98], [4.33, 12.0, 21.75], [0.05, 12.0, 21.97], [6.56, 8.0, 22.15], [3.91, 8.0, 22.16], [0.62, 12.0, 24.2], [3.28, 12.0, 24.21], [3.34, 8.0, 24.39], [1.05, 8.0, 24.61], [0.01, 10.01, 25.38], [0.01, 14.0, 25.38], [4.2, 9.82, 25.51], [4.2, 14.19, 25.51], [0.91, 10.19, 27.62], [0.91, 13.82, 27.62], [3.32, 10.16, 27.77], [3.32, 13.85, 27.77], [4.29, 12.01, 28.89], [6.54, 12.0, 28.62], [0.09, 8.03, 29.22], [3.69, 8.04, 29.05], [0.87, 12.0, 30.74], [3.04, 12.03, 32.38], [3.64, 7.9, 31.31], [1.54, 7.97, 32.27], [0.35, 9.75, 31.27], [0.37, 14.25, 31.27], [4.78, 9.6, 32.26], [4.8, 14.45, 32.27], [6.38, 0.84, 46.29], [4.74, 15.24, 46.5], [4.73, 2.43, 44.11], [6.38, 0.83, 44.14], [6.38, 0.83, 41.84], [1.45, 2.44, 41.84], [4.73, 2.44, 39.54], [6.38, 0.83, 39.54], [6.37, 0.83, 37.28], [4.73, 2.44, 37.19], [4.72, 2.42, 34.96], [6.37, 0.84, 35.03], [6.38, 13.64, 46.29], [4.74, 12.04, 46.5], [4.73, 15.24, 44.11], [6.38, 13.64, 44.14], [6.38, 13.64, 41.84], [1.45, 15.24, 41.84], [4.73, 15.24, 39.54], [6.38, 13.64, 39.54], [6.38, 13.64, 37.28], [4.74, 15.24, 37.2], [4.74, 15.23, 34.96], [6.4, 13.62, 35.0], [6.38, 10.44, 46.29], [4.74, 8.84, 46.5], [4.73, 12.04, 44.11], [6.38, 10.44, 44.14], [6.38, 10.44, 41.84], [1.45, 12.04, 41.84], [4.73, 12.04, 39.54], [6.38, 10.44, 39.54], [6.38, 10.44, 37.28], [4.73, 12.04, 37.16], [4.71, 12.04, 34.98], [6.4, 10.46, 35.0], [6.38, 7.24, 46.29], [4.74, 5.64, 46.5], [4.73, 8.84, 44.11], [6.38, 7.24, 44.14], [6.38, 7.24, 41.84], [1.45, 8.84, 41.84], [4.73, 8.84, 39.54], [6.38, 7.24, 39.54], [6.37, 7.24, 37.28], [4.74, 8.84, 37.2], [4.74, 8.85, 34.96], [6.37, 7.24, 35.03], [6.38, 4.04, 46.29], [4.74, 2.44, 46.5], [4.73, 5.64, 44.11], [6.38, 4.04, 44.14], [6.38, 4.04, 41.84], [1.45, 5.64, 41.84], [4.73, 5.64, 39.54], [6.38, 4.04, 39.54], [6.36, 4.04, 37.27], [4.73, 5.64, 37.19], [4.72, 5.65, 34.96], [6.38, 4.04, 34.95], [3.09, 0.84, 46.29], [1.45, 15.24, 46.5], [1.45, 2.43, 44.11], [3.09, 0.83, 44.14], [3.09, 0.83, 41.84], [4.73, 2.44, 41.84], [1.45, 2.44, 39.54], [3.09, 0.83, 39.54], [3.1, 0.83, 37.28], [1.45, 2.44, 37.17], [1.44, 2.43, 35.02], [3.11, 0.84, 35.05], [3.09, 13.64, 46.29], [1.45, 12.04, 46.5], [1.45, 15.24, 44.11], [3.09, 13.64, 44.14], [3.09, 13.64, 41.84], [4.73, 15.24, 41.84], [1.45, 15.24, 39.54], [3.09, 13.64, 39.54], [3.09, 13.65, 37.29], [1.45, 15.25, 37.2], [1.46, 15.25, 34.98], [3.08, 13.68, 35.08], [3.09, 10.44, 46.29], [1.45, 8.84, 46.5], [1.45, 12.04, 44.11], [3.09, 10.44, 44.14], [3.09, 10.44, 41.84], [4.73, 12.04, 41.84], [1.45, 12.04, 39.54], [3.09, 10.44, 39.54], [3.09, 10.43, 37.29], [1.44, 12.04, 37.18], [1.45, 12.04, 34.98], [3.08, 10.4, 35.08], [3.09, 7.24, 46.29], [1.45, 5.64, 46.5], [1.45, 8.84, 44.11], [3.09, 7.24, 44.14], [3.09, 7.24, 41.84], [4.73, 8.84, 41.84], [1.45, 8.84, 39.54], [3.09, 7.24, 39.54], [3.1, 7.24, 37.28], [1.45, 8.83, 37.2], [1.46, 8.83, 34.98], [3.11, 7.23, 35.05], [3.09, 4.04, 46.29], [1.45, 2.44, 46.5], [1.45, 5.64, 44.11], [3.09, 4.04, 44.14], [3.09, 4.04, 41.84], [4.73, 5.64, 41.84], [1.45, 5.64, 39.54], [3.09, 4.04, 39.54], [3.1, 4.04, 37.27], [1.45, 5.63, 37.17], [1.44, 5.65, 35.02], [3.07, 4.04, 34.97]], "largest_force_eV_per_A": 0.025}, "notes_on_the_results": {"warnings": ["The joined cell has rearranged, moving an atom of Hg in Cu₂HgSiSe₄ by 1.4 Å, and another search could end elsewhere."]}, "run_times": ["structure search with the learned potential PET-MAD and D3 (248 atoms): 452 s on 16 vCPUs (AMD EPYC).", "r²SCAN+rVV10 potentials and edges of a bulk crystal in our DFT code (16 atoms): 11 s on 16 vCPUs (AMD EPYC).", "HSE06 band edges of a bulk crystal in our DFT code (16 atoms): 12 s on 16 vCPUs (AMD EPYC).", "r²SCAN+rVV10 relaxation of a slab in our DFT code (248 atoms): 1,514 s on 60 vCPUs (Intel Xeon).", "r²SCAN+rVV10 single point of a slab in our DFT code (248 atoms): 829 s on 60 vCPUs (Intel Xeon).", "r²SCAN+rVV10 relaxation of a slab in our DFT code, 2 runs (120 to 128 atoms): 289 to 308 s each on 16 vCPUs (AMD EPYC, Intel Xeon).", "r²SCAN+rVV10 single point of a slab in our DFT code, 2 runs (120 to 128 atoms): 125 to 186 s each on 16 vCPUs (AMD EPYC, Intel Xeon)."]}